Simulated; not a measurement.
{"formula": "Y4ZrPd15", "space_group": "P4/mmm", "property": "plasma frequency and Fermi velocity", "method": {"name": "r²SCAN", "program": "The DFT code and BoltzTraP2 26.3.1", "known_error": "In our tests on 28 metals, its plasma frequencies missed the measured ones by 13% in the median and were mostly too high, most of all in the magnets Fe and FeSn, at 1.7 and 2.6 times the measured."}, "notes": ["BoltzTraP2 interpolated the bands from 1056 irreducible k-points. The sums over the Fermi surface are at 300 K, without spin–orbit coupling. The plasma frequency is Drude's, unscreened. All electrons are taken to have one mean free path λ, which isn't calculated. Correlations that make electrons heavier are left out."], "values": {"plasma_frequency_eV": 4.08, "rms_fermi_velocity_1e5_m_per_s": 6.48, "resistivity_times_mean_free_path_1e-16_ohm_m2": 20.5, "lowest_plasma_frequency_eV": 4.05, "highest_plasma_frequency_eV": 4.12, "resistivity_times_mean_free_path_along_best_axis_1e-16_ohm_m2": 19.6, "resistivity_times_mean_free_path_along_worst_axis_1e-16_ohm_m2": 22.8}, "structure": {"cell": {"a": 4.074, "c": 20.385}, "sites": [["Y", "2g", 0, 0, 0.1982], ["Y", "2g", 0, 0, 0.399], ["Zr", "1a", 0, 0, 0], ["Pd", "1c", 0.5, 0.5, 0], ["Pd", "2e", 0, 0.5, 0.5], ["Pd", "2h", 0.5, 0.5, 0.1961], ["Pd", "2h", 0.5, 0.5, 0.399], ["Pd", "4i", 0, 0.5, 0.0944], ["Pd", "4i", 0, 0.5, 0.2977]], "relaxed_in": "r²SCAN", "starting_structure": "a guess, made by putting other elements into another crystal's structure, and relaxing or resizing it with learned potentials"}, "ground_state": {"method": "r²SCAN", "program": "dft", "energy_above_hull_meV_per_atom": 0, "magnetic_order": "none"}, "notes_on_the_results": {"notes": ["The plasma frequency is 4.05 eV in the ab plane and 4.12 along c, with a root mean square of 4.08. On their own k-mesh, these sums have 0.26 states per eV and atom at the Fermi level.", "The resistivity times λ is 19.6 × 10⁻¹⁶ Ω m² in the ab plane and 22.8 along c, with a harmonic mean of 20.5."]}, "run_times": {"this_property": ["r²SCAN single point with band energies, 11 runs (20 atoms, 128 k-points): from 10 s (bands at 40 k-points) to 96 s (bands at 320 k-points) on 16 vCPUs, summing to 8.4 min.", "BoltzTraP2, band interpolation and Boltzmann transport, 5 runs (20 atoms, 13 bands): from 7 s (180 irreducible k-points) to 17 s (1,056 irreducible k-points) on 4 vCPUs (AMD EPYC), summing to 53 s.", "Together these used 2.3 vCPU-hours."]}}